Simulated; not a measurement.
{"formula": "Sr6CrN5", "space_group": "P6_3/mcm", "property": "magnetic ground state among collinear orders", "method": {"name": "r²SCAN", "program": "dft", "known_error": "On insulators without a U in our tests, it told rightly whether a magnet has a net moment or is an antiferromagnet in 124 of 135, missed measured ordered moments by 0.4 μB on average, and gave an order to 9 of 22 that really have none. Its competing phases and elements may have used any of our builds. Put on one zero, their energies agreed within 0.13 meV per atom in nine of ten, but about one magnetic run in fifty ended in another state."}, "notes": ["The moments are spins alone, and a site's is that within a sphere whose radius is about 0.4 of its atom's shortest bond.", "A label such as N2 counts that element's sites, in the structure's order."], "caution": "Some of these results are doubtful; see the notes after them.", "values": {"magnetic_order": "antiferromagnetic", "kind_of_order_is_decided_in_this_method": true, "net_moment_μB_per_formula_unit": 0.0, "site_moments_μB": {"Cr": [0.8, -0.8], "N2": [0.05, -0.05]}}, "structure": {"cell": {"a": 6.619, "c": 13.132}, "sites": [["Sr", "12k", 0.3957, 0, 0.1198], ["Cr", "2a", 0, 0, 0.25], ["N", "4d", "1/3", "2/3", 0], ["N", "6g", 0.7293, 0, 0.25]], "relaxed_in": "r²SCAN", "starting_structure": "a guess, made by putting other elements into a known structure and scaling its cell"}, "ground_state": {"method": "r²SCAN", "program": "dft", "energy_above_hull_meV_per_atom": 92}, "notes_on_the_results": {"notes": ["By their coarse meshes of k-points, the list's energies can be several meV off.", "Spins are parallel out to 6.57 Å, and opposed in 2/3 of the Cr–Cr pairs at 6.62 Å and in 2/3 at 9.32 Å. The spins form alternating (100) layers, 5.7 Å apart.", "This is the lowest state found from 13 collinear starts. The list's distances and energies, per Cr, are from rougher runs with fewer k-points, on one structure close to the final one. With the two compared states relaxed and with the full k-points, this state lies 158 meV per Cr below parallel spins. The order that is lowest in the list ends 1.2 meV per Cr above this one. The list leaves out further states, from +3.8 up. In the list, the states at 0 and +1.8 are metals.", "In its magnetic order, a distortion strains the crystal by up to 0.6% and shifts atoms by up to 0.09 Å, which is averaged out in the structure that is given. Before that averaging, Cr has 3 N (2 at 1.76 and 1 at 1.85 Å).", "Without a U, the gap in r²SCAN of a compound with moments on an open d shell can be several times too narrow."]}}